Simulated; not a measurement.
{"formula": "HfPd4Al3", "space_group": "R-3m", "property": "Bader charges", "method": {"name": "r²SCAN, with Bader's analysis of the density", "program": "our DFT code", "known_error": "In our tests on over 100 crystals, our DFT code's and VASP's mean charges of an element differed by 0.01 e in the median, and by about 0.3 e at most, in perchlorates, where our DFT code's match a calculation with all the electrons."}, "notes": ["Sites are numbered by element in the order of the structure's list, and are given only where an element's atoms differ by 0.05 e or more.", "A Bader charge is not an oxidation state: in a salt it's usually smaller, and in an alloy it also counts how the atoms share the space.", "Our own script averages the atoms' charges, and gives any maximum of the density on a bond between two like atoms of a non-metal or metalloid to those atoms.", "Electrons between the atoms, as in an electride, count as an atom's unless the density has a maximum there.", "The values leave out spin–orbit coupling."], "caution": "The crystal's structure or ground state is in some doubt; see the notes after the results.", "structure": {"cell": {"a": 4.414, "c": 21.747}, "sites": [["Hf", "3a", 0, 0, 0], ["Pd", "6c", 0, 0, 0.1277], ["Pd", "6c", 0, 0, 0.3816], ["Al", "3b", 0, 0, 0.5], ["Al", "6c", 0, 0, 0.2492]], "relaxed_in": "r²SCAN", "starting_structure": "a guess, made by putting other elements into a known structure and scaling its cell"}, "values": {"mean_charges_e": {"Hf": 1.77, "Pd": -1.65, "Al": 1.61}, "charges_of_unlike_sites_e": {"Pd1": -1.58, "Pd2": -1.72, "Al1": 1.81, "Al2": 1.51}, "mean_basin_volumes_Å3": {"Hf": 12.7, "Pd": 21.6, "Al": 7.8}}, "ground_state": {"method": "r²SCAN", "program": "our DFT code", "energy_above_hull_meV_per_atom": 57, "magnetic_order": "none"}, "notes_on_the_results": {"notes": ["The remaining notes are on the crystal's structure and ground state.", "The crystal's relaxation moved far from the starting structure."]}, "run_times": {"this_property": ["Our DFT code, r²SCAN single point with Bader charges (8 atoms, 864 k-points): 24 s on 4 vCPUs (AMD EPYC)."]}}